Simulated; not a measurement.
{"material": "P6₃/mmc MoTe₂(0001) on Fm-3m PbS(100)", "family": "junctions of semiconductors and insulators", "design": {"substrate": "PbS", "film": "MoTe2", "fit": 1}, "method": "One abrupt interface between two stoichiometric slabs in vacuum, at 0 K, with the film strained to the substrate. Indices are on the axes of each space group's standard setting. Each crystal was relaxed beforehand in r²SCAN+rVV10 in VASP. The learned potential PET-MAD ranked its faces and endings, and with D3 chose the arrangement, and but for magnetic metals and some other magnets set the film's thinning and inner displacements and each slab's far face, which DFT holds as they are. r²SCAN+rVV10 in our DFT code (PAW, 480 eV, dipole correction) relaxed up to 6 Å on each side of the interface, and the same atoms of each slab alone, for up to three pairs of endings. The values are those of the pair with the highest work of separation less the cost of its two cuts, which is the potential's less what the bare slabs gain in DFT. Band edges are those of the unstrained bulk crystals in HSE06, plus any spin–orbit shift, lined up by the atoms' potentials in each slab's middle, and followed to the interface along any field there. The spin–orbit shifts of PbS are HSE06's own, on that build. They're how far the whole zone's edges move, against the mean potential, when the coupling is turned on. The spin–orbit shifts of MoTe₂ are from r²SCAN in VASP.", "check_against_measurements": {"summary": "The valence offsets were compared with published measurements on 103 pairs, whatever face was measured, and the conduction offsets on 40, many of them derived from measured gaps. They were 0.91 and 0.93 eV off (root mean square). Half of the valence offsets were within 0.38 eV, but 19 missed by over 1 eV, and the worst by 3.9 eV. Sorted afterwards, those with a face that is said to be made neutral by a partly filled plane, or with a warning of a field, did no better than predicting no change, and those with a gap of over 6 eV were about 1.2 eV off. The work and the dipole are unchecked. About a fifth of the library was added after this comparison: most of its magnets, ordered alloys and semimetals, every crystal of over 24 atoms, and those with Pr, Nd or a noble gas.", "properties": {"valence offset": {"bar": "missed, with a mean error in a change of 0.92 eV, against a bar of 0.35 and 1.76 for predicting no change", "least_change_taken_as_resolved": "0.95 eV"}, "conduction offset": {"bar": "missed, with a mean error in a change of 0.70 eV, against a bar of 0.35 and 1.42 for predicting no change", "least_change_taken_as_resolved": "0.95 eV"}}}, "known_limit": "Our DFT code often warns that a k-mesh, which is shifted off Γ, lacks the crystal's symmetry. For 107 bulk crystals with that warning, the HSE06 gaps were within 0.1 eV of VASP's. Its effect on the slabs is untested.", "warnings": ["Nothing tests how far the two crystals would react in time, or whether this interface could be grown. Other faces, endings or oxygen contents can give very different values."], "caution": "Some of these results are doubtful; see the notes after them.", "substrate": {"formula": "PbS", "space_group": "Fm-3m", "lattice_lengths_A": [5.944, 5.944, 5.944], "face": "(100)", "cells_in_the_ending": 1, "outer_planes_before_relaxing": "PbS, PbS at 3.0 Å", "on_the_relaxed_bare_face": "each element's outermost atom lies at a depth of 0.0 Å for Pb and 0.0 Å for S", "hse06_gap_eV": 0.3, "r2scan_rvv10_gap_without_spin_orbit_coupling_eV": 0.59, "spin_orbit_coupling_included": true, "bare_ionisation_energy_eV": 4.4, "bare_electron_affinity_eV": 4.1}, "film": {"formula": "MoTe2", "space_group": "P6_3/mmc", "lattice_lengths_A": [3.546, 3.546, 14.239], "face": "(0001)", "cells_in_the_ending": 1, "outer_planes_before_relaxing": "Te, Mo at 1.8 Å", "on_the_relaxed_bare_face": "each element's outermost atom lies at a depth of 0.0 Å for Te and 1.8 Å for Mo", "note": "The lattice lengths are the unstrained crystal's, and the bare levels the strained film's.", "hse06_gap_eV": 1.19, "r2scan_rvv10_gap_without_spin_orbit_coupling_eV": 0.9, "spin_orbit_coupling_included": true, "bare_ionisation_energy_eV": 5.08, "bare_electron_affinity_eV": 3.89}, "fit": "5 cells of MoTe₂(0001) on 3 of PbS(100), with [1-100] along [001], in 53.0 Å² and 108 atoms; the film is strained by +0.6% and −3.2% in the plane and +1.1% along its normal", "values": {"valence_offset_eV": -0.59, "conduction_offset_eV": 0.3, "work_of_separation_J_per_m2": 0.41, "shortest_distance_across_A": 3.73, "interface_dipole_eV": 0.09, "alignment": "straddling (type I), with the lower conduction edge in PbS and the higher valence edge in PbS"}, "standard_errors": {}, "definitions": {"valence_offset_eV": "The film's valence edge less the substrate's.", "conduction_offset_eV": "The film's conduction edge less the substrate's.", "work_of_separation_J_per_m2": "The energy to part the interface into two relaxed slabs, with the film still strained.", "shortest_distance_across_A": "The shortest distance between an atom of the substrate and one of the film.", "interface_dipole_eV": "How far joining raises the film's levels against the substrate's, from where a common vacuum level puts them."}, "search": ["the learned potential PET-MAD, with D3's dispersion, relaxed 32 placings, and has a work of separation of 0.40 J/m² for this one", "PbS ends, before relaxing and in one cell of its face, in PbS, PbS at 3.0 Å", "MoTe₂ ends, before relaxing and in one cell of its face, in Te, Mo at 1.8 Å"], "other_endings": [], "bonding": "shortest distance across 3.73 Å (Te–Pb, the film's atom first); contacts within 1.17 times their covalent radii and 0.7 Å of both atoms' shortest: none", "structure": {"cell_A": [[4.203, 4.203, 0.0], [-8.407, 4.203, 0.0], [0.0, 0.0, 64.0]], "symbols": "Pb S Pb S Pb S Pb S Pb S Pb S Pb S Pb S Pb S Pb S Pb S Pb S Pb S Pb S Pb S Pb S Pb S Pb S Pb S Pb S Pb S Pb S Pb S Pb S Te Mo Te Te Mo Te Te Mo Te Te Mo Te Te Mo Te Te Mo Te Te Mo Te Te Mo Te Te Mo Te Te Mo Te Te Mo Te Te Mo Te Te Mo Te Te Mo Te Te Mo Te Te Mo Te Te Mo Te Te Mo Te Te Mo Te Te Mo Te", "substrate_atoms": 48, "positions_from_the_learned_potential_A": [[-2.1, 6.31, 7.36], [-4.2, 4.21, 7.41], [-4.2, 4.2, 10.18], [-2.1, 6.3, 10.14], [-2.1, 6.3, 13.29], [-4.2, 4.2, 13.29], [-4.2, 4.2, 16.26], [-2.1, 6.3, 16.26], [-2.1, 6.3, 19.23], [-4.2, 4.2, 19.23], [-4.2, 4.2, 22.21], [-2.1, 6.3, 22.21], [-2.12, 6.29, 25.31], [-4.22, 4.19, 25.35], [-4.19, 4.21, 28.16], [-2.13, 6.28, 28.08], [-6.3, 6.31, 7.36], [0.01, 0.01, 7.41], [-4.2, 8.4, 10.18], [-6.3, 6.3, 10.14], [2.1, 2.1, 13.29], [0.0, 0.0, 13.29], [-0.0, 0.0, 16.26], [2.1, 2.1, 16.26], [2.1, 2.1, 19.23], [-0.0, 0.0, 19.23], [-0.0, 0.0, 22.21], [-6.3, 6.3, 22.21], [2.09, 2.09, 25.32], [4.19, 4.19, 25.35], [-8.4, 4.21, 28.16], [2.07, 2.07, 28.08], [-2.1, 2.1, 7.36], [0.01, 4.21, 7.41], [0.0, 4.2, 10.18], [-2.1, 2.1, 10.14], [-2.1, 2.1, 13.29], [-0.0, 4.2, 13.29], [-0.0, 4.2, 16.26], [-2.1, 2.1, 16.26], [-2.1, 2.1, 19.23], [-0.0, 4.2, 19.23], [-0.0, 4.2, 22.21], [-2.1, 2.1, 22.21], [-2.11, 2.1, 25.31], [-0.01, 4.2, 25.34], [-0.01, 4.18, 28.15], [-2.1, 2.11, 28.07], [-0.89, 5.81, 56.64], [1.06, 5.24, 54.83], [-0.89, 5.81, 53.02], [1.04, 5.22, 49.52], [-0.91, 5.8, 47.71], [1.04, 5.22, 45.9], [-0.91, 5.8, 42.33], [1.04, 5.23, 40.51], [-0.91, 5.8, 38.7], [1.02, 5.2, 35.19], [-0.94, 5.77, 33.39], [1.02, 5.2, 31.58], [-7.62, 4.13, 56.64], [-5.67, 3.56, 54.83], [-7.62, 4.13, 53.02], [-5.69, 3.54, 49.52], [-7.64, 4.11, 47.71], [-5.69, 3.54, 45.9], [-7.64, 4.12, 42.33], [-5.68, 3.55, 40.51], [-7.63, 4.12, 38.7], [-5.71, 3.52, 35.19], [-7.66, 4.1, 33.39], [-5.7, 3.52, 31.58], [-4.25, 4.97, 56.64], [-2.3, 4.4, 54.83], [-4.25, 4.97, 53.02], [-2.32, 4.38, 49.52], [-4.28, 4.95, 47.71], [-2.32, 4.38, 45.9], [-4.27, 4.96, 42.33], [-2.32, 4.39, 40.51], [-4.27, 4.96, 38.7], [-2.34, 4.36, 35.19], [-4.29, 4.94, 33.39], [-2.34, 4.36, 31.57], [-1.73, 2.45, 56.64], [0.22, 1.88, 54.83], [-1.73, 2.45, 53.02], [0.2, 1.86, 49.52], [-1.75, 2.43, 47.71], [0.2, 1.86, 45.9], [-1.75, 2.44, 42.33], [0.2, 1.86, 40.51], [-1.75, 2.44, 38.7], [0.18, 1.84, 35.19], [-1.78, 2.41, 33.39], [0.17, 1.84, 31.58], [1.63, 3.29, 56.64], [-4.83, 6.92, 54.83], [1.63, 3.29, 53.02], [-4.84, 6.9, 49.52], [1.61, 3.27, 47.71], [-4.85, 6.9, 45.9], [1.61, 3.28, 42.33], [-4.84, 6.91, 40.51], [1.61, 3.28, 38.7], [-4.87, 6.88, 35.19], [1.59, 3.25, 33.39], [-4.86, 6.88, 31.58]], "relaxed_positions_A": [[-2.1, 6.31, 7.36], [-4.2, 4.21, 7.41], [-4.2, 4.2, 10.18], [-2.1, 6.3, 10.14], [-2.1, 6.3, 13.29], [-4.2, 4.2, 13.29], [-4.2, 4.2, 16.26], [-2.1, 6.3, 16.26], [-2.1, 6.3, 19.23], [-4.2, 4.2, 19.23], [-4.2, 4.2, 22.21], [-2.1, 6.3, 22.21], [-2.11, 6.3, 25.29], [-4.22, 4.19, 25.35], [-4.2, 4.2, 28.14], [-2.13, 6.28, 28.08], [-6.3, 6.31, 7.36], [0.01, 0.01, 7.41], [-4.2, 8.4, 10.18], [-6.3, 6.3, 10.14], [2.1, 2.1, 13.29], [0.0, 0.0, 13.29], [0.0, 0.0, 16.26], [2.1, 2.1, 16.26], [2.1, 2.1, 19.23], [0.0, 0.0, 19.23], [0.0, 0.0, 22.21], [-6.3, 6.3, 22.21], [2.09, 2.1, 25.29], [4.19, 4.19, 25.35], [-8.4, 4.2, 28.14], [2.07, 2.08, 28.08], [-2.1, 2.1, 7.36], [0.01, 4.21, 7.41], [0.0, 4.2, 10.18], [-2.1, 2.1, 10.14], [-2.1, 2.1, 13.29], [0.0, 4.2, 13.29], [0.0, 4.2, 16.26], [-2.1, 2.1, 16.26], [-2.1, 2.1, 19.23], [0.0, 4.2, 19.23], [0.0, 4.2, 22.21], [-2.1, 2.1, 22.21], [-2.11, 2.09, 25.29], [-0.0, 4.2, 25.33], [-0.03, 4.17, 28.13], [-2.09, 2.11, 28.08], [-0.9, 5.81, 56.64], [1.05, 5.23, 54.83], [-0.9, 5.81, 53.02], [1.03, 5.21, 49.52], [-0.92, 5.79, 47.71], [1.03, 5.21, 45.9], [-0.92, 5.79, 42.32], [1.03, 5.22, 40.51], [-0.92, 5.79, 38.7], [1.02, 5.2, 35.18], [-0.93, 5.78, 33.37], [1.02, 5.2, 31.56], [-7.62, 4.12, 56.64], [-5.68, 3.55, 54.83], [-7.62, 4.12, 53.02], [-5.69, 3.53, 49.52], [-7.65, 4.11, 47.71], [-5.7, 3.53, 45.9], [-7.64, 4.11, 42.32], [-5.69, 3.54, 40.51], [-7.64, 4.11, 38.7], [-5.7, 3.52, 35.18], [-7.65, 4.1, 33.38], [-5.7, 3.53, 31.57], [-4.26, 4.96, 56.64], [-2.31, 4.39, 54.83], [-4.26, 4.97, 53.02], [-2.33, 4.37, 49.52], [-4.28, 4.95, 47.71], [-2.33, 4.37, 45.9], [-4.28, 4.95, 42.32], [-2.33, 4.38, 40.51], [-4.28, 4.95, 38.7], [-2.34, 4.36, 35.19], [-4.28, 4.94, 33.38], [-2.34, 4.36, 31.56], [-1.74, 2.44, 56.64], [0.21, 1.87, 54.83], [-1.74, 2.44, 53.02], [0.19, 1.85, 49.52], [-1.76, 2.42, 47.71], [0.19, 1.85, 45.9], [-1.76, 2.43, 42.32], [0.19, 1.86, 40.51], [-1.76, 2.43, 38.7], [0.18, 1.84, 35.19], [-1.77, 2.42, 33.37], [0.18, 1.84, 31.56], [1.62, 3.28, 56.64], [-4.83, 6.92, 54.83], [1.62, 3.28, 53.02], [-4.85, 6.9, 49.52], [1.6, 3.27, 47.71], [-4.85, 6.9, 45.9], [1.6, 3.27, 42.32], [-4.85, 6.9, 40.51], [1.6, 3.27, 38.7], [-4.86, 6.89, 35.19], [1.6, 3.25, 33.37], [-4.85, 6.89, 31.57]], "largest_force_eV_per_A": 0.028}, "notes_on_the_results": {"warnings": ["Spin–orbit coupling may close or invert PbS's gap, so its edges may be out by a few tenths of an eV.", "The comparison with measurements had no search of the whole zone, and took every spin–orbit shift from r²SCAN, so it doesn't test how the edges of PbS are found here."]}, "run_times": ["structure search with the learned potential PET-MAD and D3 (108 atoms): 165 s on 16 vCPUs (AMD EPYC).", "r²SCAN+rVV10 potentials and edges of a bulk crystal in our DFT code, 2 runs (2 to 6 atoms): 4 to 5 s each on 16 vCPUs (AMD EPYC).", "HSE06 band edges of a bulk crystal in our DFT code, 2 runs (2 to 6 atoms): 8 to 31 s each on 16 vCPUs (AMD EPYC, Intel Xeon).", "r²SCAN+rVV10 relaxation of a slab in our DFT code, 3 runs (48 to 108 atoms): 27 to 357 s each on 16 vCPUs (AMD EPYC, Intel Xeon).", "r²SCAN+rVV10 single point of a slab in our DFT code, 3 runs (48 to 108 atoms): 19 to 270 s each on 16 vCPUs (AMD EPYC, Intel Xeon).", "HSE06 band edges of PbS, at listed points and over the zone, in our DFT code (2 atoms): 9 s on 16 vCPUs (AMD EPYC).", "HSE06 band edges of PbS over the zone, without and with spin–orbit coupling, each started from r²SCAN, in our DFT code (2 atoms): 54 s on 16 vCPUs (Intel Xeon).", "HSE06 band edges of MoTe₂, at listed points and over the zone, in our DFT code (6 atoms): 16 s on 16 vCPUs (AMD EPYC)."]}